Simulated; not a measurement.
{"property": "local vibrational modes of a defect", "host": "θ-Al₂O₃", "formula": "Al2O3", "defect": "Hf on a site of Al paired with Si on a site of Al", "symbol": "Hf_Al–Si_Al", "charge": "0", "space_group_of_the_host": "C2/m", "series": ["Local modes of Si on a site of Al paired with another defect, in θ-Al₂O₃", "Local modes of Hf_Al–Si_Al in θ-Al₂O₃, by charge", "Local modes of Hf_Al–Si_Al(0) across hosts"], "method": "Every value is calculated by DFT, and not measured, in the plane-wave PAW program VASP 6.6.1, and is in the meta-GGA r²SCAN unless it's under another method's name. The cell has 100 sites, on the lattice of r²SCAN in our DFT code, with one mean-value k-point, a cutoff of 500 eV and the PAW files Al, Hf_sv_GW, O_GW_new and Si. Each run began with a rough one in PBEsol. The form and spin that it starts from were the lowest at this charge in HSE06, in a search of many sites, shapes and spins in our DFT code, on an earlier build, in which this charge is stable for some Fermi levels. That leaves out states whose carrier spreads into the host's bands. Such a search misses a lower form in about 4% of cases. r²SCAN relaxed that start, and moved the light atom (Si#1) by ±0.02 Å along three axes. The other force constants began as the perfect supercell's in r²SCAN, with guessed springs for new bonds. Those that a local mode needs were then calculated, by further moves along it, until at least 95% of it lay along calculated moves. That analysis is by our own code. To compare methods, the screened hybrid HSE06 and the GGAs PBEsol and RPBE were each set to relax the defect in that cell, and to move one light atom there along its stiffest axis. As a check, r²SCAN did the same in a larger cell, of 190 sites. All keep that one lattice. Each method's own would change its values. There is no dispersion term, spin–orbit coupling, temperature or zero-point expansion of the lattice.", "lab_check": "For modes of heavier atoms, r²SCAN passed a check against 45 measured lines in semiconductors, with none in an oxide. It found no mode for one. Its harmonic values of the rest were 2.0% off on average and 9% at worst, and its changes between defects in one host were 8% off, with the right sign in 269 of the 270 that were over 3%. HSE06 was about 2% off, and PBEsol and RPBE 3 to 4% too low. Over both H and heavier atoms, 45 isotope shifts were 4.6% off. Most of the measured lines were read in abstracts, reviews and tables, and no mode in a gap of the host's bands was among them.", "known_error": "In 95 defects in oxides, nitrides and other crystals with wide gaps, a cell of about twice this size changed local modes by 0.5% on average and 2.6% at most, but for one that relaxed otherwise. A 2×2×2 k-mesh changed those of about 120 defects by 0.2% on average and 3% at most. Harder PAW files at 950 eV changed 115 defects' modes by 0.5% on average and 7% at most. Moving every atom changed three defects' by at most 0.2%. A mode near a band's edge can count as local in one cell and not in another, and one can be missed if it's weakly localised, above all in a gap, or if it lies mostly on a displaced neighbour. Under 1,000 cm⁻¹ HSE06's values, which come from its forces, are now and then rough. ", "definitions": "A local mode here lies outside the perfect crystal's phonon bands (over 1% above their top, or in a gap and 2.5% clear of them), and has at least 30% of its kinetic energy on the light atoms and their neighbours. The defect's other atoms may have modes of their own, which are given apart, and only where they were calculated and lie over 2% above the bands. The point group is that of the atoms within about 3 Å of the defect, to 0.05 Å. Modes that it makes degenerate are given as one, at their mean, since the cell's shape and its k-points can split them, and can lower the point group too. Wavenumbers are harmonic unless they're called anharmonic, and are for each element's commonest isotope. Whether a mode shows in infrared absorption or Raman scattering isn't calculated. A light atom's force constants and own wavenumbers are with every other atom held, along its three principal axes, and aren't lines of a spectrum. Its quartiles are those of the wavenumbers among which its kinetic energy along that axis is shared once all atoms move. Inside the host's bands these are rough, since they rest mostly on the perfect crystal's force constants, and are no sharp lines. A small v is a vacancy.", "structure_in_r²SCAN": {"shape": "One Si lies on a 4-fold site of Al, with 4 O at 1.69 to 2.07 Å. One Hf lies 0.38 Å from a 6-fold site of Al, with 6 O at 2.02 to 2.23 Å. Those two atoms are 2.65 Å apart.", "point_group": "Cs", "atoms_Å": {"Si#1": "0.000 0.000 0.000", "O#2": "-0.093 -0.001 1.683", "O#3": "-1.033 -1.331 -0.412", "O#4": "-1.033 1.330 -0.412", "O#5": "0.909 -0.002 -1.859", "Hf#6": "2.562 -0.001 -0.658"}, "largest_force_left_eV/Å": 0.007}, "electrons_in_r²SCAN": {"net_spin_μB": 0, "least_gap_within_one_spin_at_the_k_point_eV": 2.78, "energies_of_other_net_spins_above_it_unrelaxed_eV": {"2 μB": 1.99}}, "top_of_the_host's_phonon_bands_in_r²SCAN": "955 cm⁻¹, from the force constants of a perfect cell of 190 sites. Those lack the long-range field of the longest longitudinal optical waves, which may lie higher, or in a gap. Without that field a gap among the optical bands can also close, and a mode in it then isn't listed.", "local_modes": "In r²SCAN none was found about Si#1, whose motion is shared among the host's own modes, or only weakly localised.", "light_atoms_in_r²SCAN": [{"atom": "Si#1", "neighbours_Å": {"O#2": 1.686, "O#4": 1.734, "O#3": 1.734, "O#5": 2.069}, "principal_axes": [{"axis": "-0.85 0.01 -0.53", "force_constant_eV/Å²": 28.5, "own_wavenumber_cm⁻¹": 526, "quartiles_cm⁻¹": [350, 460, 690]}, {"axis": "0.53 0.01 -0.85", "force_constant_eV/Å²": 25.5, "own_wavenumber_cm⁻¹": 498, "quartiles_cm⁻¹": [220, 430, 590]}, {"axis": "0.00 1.00 0.01", "force_constant_eV/Å²": 25.0, "own_wavenumber_cm⁻¹": 493, "quartiles_cm⁻¹": [300, 410, 590]}]}], "own_wavenumber_of_Si#1_along_its_stiffest_axis": {"by_method_cm⁻¹": {"r²SCAN": 526, "HSE06": 532, "PBEsol": 506, "RPBE": 513, "r²SCAN in the larger cell": 527}, "methods'_range_as_%_of_their_mean": 5.0}, "bonds_by_method_Å": {"mean from Si#1 to O#2, O#4 and O#3": {"r²SCAN": 1.718, "HSE06": 1.712, "PBEsol": 1.728, "RPBE": 1.729, "r²SCAN in the larger cell": 1.713}}, "host_crystal": {"primitive_cell_Å": ["0.0000 2.9100 0.0000", "-1.3533 0.0000 5.4554", "5.9045 -1.4550 -0.0128"], "supercell_matrices": {"100 sites": [[-2, 1, 1], [-3, -1, -1], [0, -2, 0]]}}, "run_times": ["r²SCAN relaxation, force constants and local modes, in VASP, in the small cell (100 atoms): 2,077 s on 16 vCPUs (AMD EPYC).", "HSE06 relaxation and displacements, in VASP, in the small cell (100 atoms): 1,662 s on 32 vCPUs (Intel Xeon).", "PBEsol relaxation and displacements, in VASP, in the small cell (100 atoms): 580 s on 16 vCPUs (AMD EPYC).", "RPBE relaxation and displacements, in VASP, in the small cell (100 atoms): 329 s on 16 vCPUs (Intel Xeon).", "r²SCAN relaxation and displacements, in VASP, in the main cell (190 atoms): 2,374 s on 16 vCPUs (Intel Xeon).", "r²SCAN single point at another spin, in VASP, in the small cell (100 atoms): 176 s on 16 vCPUs (AMD EPYC)."]}